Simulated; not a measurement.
{"property": "local vibrational modes of a defect", "host": "wurtzite AlN", "formula": "AlN", "defect": "B on a site of Al paired with Be on a site of Al", "symbol": "B_Al–Be_Al", "charge": "-1", "space_group_of_the_host": "P6_3mc", "series": ["Local modes of B on a site of Al paired with another defect, in wurtzite AlN", "Local modes of B_Al–Be_Al in wurtzite AlN, by charge", "Local modes of B_Al–Be_Al(-1) across hosts"], "method": "Every value is calculated by DFT, and not measured, in the plane-wave PAW program VASP 6.6.1, and is in the meta-GGA r²SCAN unless it's under another method's name. The cell has 72 sites, on the lattice of r²SCAN in our DFT code, with one mean-value k-point, a cutoff of 500 eV and the PAW files Al, B_GW, Be and N_GW_new. Its charge has a uniform background, and its forces no correction for that. Each run began with a rough one in PBEsol, from neutral atoms, whose mismatch in charge can set off a BRMIX warning there. The form and spin that it starts from were the lowest at this charge in HSE06, in a search of many sites, shapes and spins in our DFT code, on an earlier build, in which this charge is stable for some Fermi levels. That leaves out states whose carrier spreads into the host's bands. Such a search misses a lower form in about 4% of cases. r²SCAN relaxed that start, and moved each light atom (B#2 and Be#1) by ±0.02 Å along three axes. The other force constants began as the perfect supercell's in r²SCAN, with guessed springs for new bonds. Those that a local mode needs were then calculated, by further moves along it, until at least 95% of it lay along calculated moves. That analysis is by our own code. To compare methods, the screened hybrid HSE06 and the GGAs PBEsol and RPBE were each set to relax the defect in that cell, and to move it there along the highest of those modes, up to three (only the highest of a degenerate set), allowing for a small change in their shape. All keep that one lattice. Each method's own would change its values. There is no dispersion term, spin–orbit coupling, temperature or zero-point expansion of the lattice.", "lab_check": "For modes of heavier atoms, r²SCAN passed a check against 45 measured lines in semiconductors, with none in an oxide. It found no mode for one. Its harmonic values of the rest were 2.0% off on average and 9% at worst, and its changes between defects in one host were 8% off, with the right sign in 269 of the 270 that were over 3%. HSE06 was about 2% off, and PBEsol and RPBE 3 to 4% too low. Over both H and heavier atoms, 45 isotope shifts were 4.6% off. Most of the measured lines were read in abstracts, reviews and tables, and no mode in a gap of the host's bands was among them.", "known_error": "In 95 defects in oxides, nitrides and other crystals with wide gaps, a cell of about twice this size changed local modes by 0.5% on average and 2.6% at most, but for one that relaxed otherwise. A 2×2×2 k-mesh changed those of about 120 defects by 0.2% on average and 3% at most. Harder PAW files at 950 eV changed 115 defects' modes by 0.5% on average and 7% at most. Moving every atom changed three defects' by at most 0.2%. A mode near a band's edge can count as local in one cell and not in another, and one can be missed if it's weakly localised, above all in a gap, or if it lies mostly on a displaced neighbour. Under 1,000 cm⁻¹ HSE06's values, which come from its forces, are now and then rough. ", "definitions": "A local mode here lies outside the perfect crystal's phonon bands (over 1% above their top, or in a gap and 2.5% clear of them), and has at least 30% of its kinetic energy on the light atoms and their neighbours. The defect's other atoms may have modes of their own, which are given apart, and only where they were calculated and lie over 2% above the bands. The point group is that of the atoms within about 3 Å of the defect, to 0.05 Å. Modes that it makes degenerate are given as one, at their mean, since the cell's shape and its k-points can split them, and can lower the point group too. Wavenumbers are harmonic unless they're called anharmonic, and are for each element's commonest isotope. Whether a mode shows in infrared absorption or Raman scattering isn't calculated. A light atom's force constants and own wavenumbers are with every other atom held, along its three principal axes, and aren't lines of a spectrum. Its quartiles are those of the wavenumbers among which its kinetic energy along that axis is shared once all atoms move. Inside the host's bands these are rough, since they rest mostly on the perfect crystal's force constants, and are no sharp lines. A small v is a vacancy.", "structure_in_r²SCAN": {"shape": "One Be lies on a 4-fold site of Al, with 4 N at 1.79 to 1.98 Å. One B lies on a 4-fold site of Al, with 4 N at 1.62 to 1.74 Å. Those two atoms are 3.04 Å apart.", "point_group": "C1", "atoms_Å": {"Be#1": "0.000 0.000 0.000", "B#2": "3.035 -0.064 -0.030", "N#3": "1.709 -0.829 -0.555", "N#4": "3.087 -0.051 1.643", "N#5": "3.088 1.541 -0.582", "N#6": "4.477 -0.863 -0.584", "N#7": "-0.029 -0.043 1.792", "N#8": "-0.031 1.688 -0.624", "N#9": "-1.504 -0.923 -0.619"}, "largest_force_left_eV/Å": 0.009}, "electrons_in_r²SCAN": {"net_spin_μB": 0, "least_gap_within_one_spin_at_the_k_point_eV": 5.55, "energies_of_other_net_spins_above_it_unrelaxed_eV": {"2 μB": 5.62}}, "top_of_the_host's_phonon_bands_in_r²SCAN": "898 cm⁻¹, from the force constants of a perfect cell of 160 sites. Those lack the long-range field of the longest longitudinal optical waves, which may lie higher, or in a gap. Without that field a gap among the optical bands can also close, and a mode in it then isn't listed.", "local_modes": [{"r²SCAN_wavenumber_cm⁻¹": 598, "degeneracy": 1, "lies": "in the gap between the host's phonon bands, from 577 to 623 cm⁻¹", "shares_of_its_kinetic_energy": {"B#2": 0.12, "N#5": 0.1, "N#3": 0.07, "Be#1": 0.06, "N#4": 0.05, "N#9": 0.02}, "moves_for_a_longest_of_1": {"Be#1": "-0.65 0.05 0.43", "B#2": "0.94 0.31 0.13", "N#3": "-0.50 0.36 0.26", "N#4": "0.51 0.11 -0.22", "N#5": "0.79 -0.10 0.11", "N#6": "0.22 0.02 -0.05", "N#7": "-0.08 0.08 -0.02", "N#8": "-0.12 0.13 -0.03", "N#9": "-0.39 -0.09 -0.03"}, "changes_of_bonds_with_those_moves": {"B#2–N#3": 1.12, "B#2–N#4": -0.36, "B#2–N#5": -0.38, "B#2–N#6": -0.41, "Be#1–N#7": -0.46, "Be#1–N#8": 0.22}, "isotopes_in_r²SCAN": [{"change": "¹⁰B in place of ¹¹B at B#2", "wavenumber_cm⁻¹": 601, "shift_cm⁻¹": 3.0}], "by_method_cm⁻¹": {"r²SCAN": 598, "HSE06": 597, "PBEsol": 590, "RPBE": 595, "r²SCAN with harder PAW files at 950 eV": 599}, "methods'_range_as_%_of_their_mean": 1.3}], "light_atoms_in_r²SCAN": [{"atom": "B#2", "neighbours_Å": {"N#3": 1.618, "N#4": 1.673, "N#5": 1.698, "N#6": 1.739}, "principal_axes": [{"axis": "0.64 0.50 0.58", "force_constant_eV/Å²": 17.7, "own_wavenumber_cm⁻¹": 662, "quartiles_cm⁻¹": [530, 640, 770]}, {"axis": "0.25 0.57 -0.78", "force_constant_eV/Å²": 15.1, "own_wavenumber_cm⁻¹": 610, "quartiles_cm⁻¹": [510, 570, 710]}, {"axis": "0.72 -0.65 -0.24", "force_constant_eV/Å²": 12.6, "own_wavenumber_cm⁻¹": 558, "quartiles_cm⁻¹": [380, 490, 680]}]}, {"atom": "Be#1", "neighbours_Å": {"N#7": 1.793, "N#8": 1.8, "N#9": 1.869, "N#3": 1.979}, "principal_axes": [{"axis": "0.02 -0.55 0.84", "force_constant_eV/Å²": 10.8, "own_wavenumber_cm⁻¹": 571, "quartiles_cm⁻¹": [520, 570, 590]}, {"axis": "0.20 0.82 0.53", "force_constant_eV/Å²": 9.76, "own_wavenumber_cm⁻¹": 543, "quartiles_cm⁻¹": [500, 520, 580]}, {"axis": "0.98 -0.16 -0.13", "force_constant_eV/Å²": 6.46, "own_wavenumber_cm⁻¹": 442, "quartiles_cm⁻¹": [340, 410, 440]}]}], "bonds_by_method_Å": {"mean from B#2 to N#3 and N#4": {"r²SCAN": 1.646, "HSE06": 1.643, "PBEsol": 1.641, "RPBE": 1.645, "r²SCAN with harder PAW files at 950 eV": 1.646}, "mean from Be#1 to N#7 and N#8": {"r²SCAN": 1.797, "HSE06": 1.794, "PBEsol": 1.792, "RPBE": 1.792, "r²SCAN with harder PAW files at 950 eV": 1.797}}, "host_crystal": {"primitive_cell_Å": ["3.1071 0.0000 0.0000", "-1.5536 2.6908 0.0000", "0.0000 0.0000 4.9789"], "supercell_matrices": {"72 sites": [[-3, -1, -1], [3, 1, -1], [0, -3, 1]]}}, "run_times": ["r²SCAN relaxation, force constants and local modes, in VASP, in the small cell (72 atoms): 5,266 s on 16 vCPUs (AMD EPYC).", "HSE06 relaxation and displacements, in VASP, in the small cell (72 atoms): 499 s on 16 vCPUs (AMD EPYC).", "PBEsol relaxation and displacements, in VASP, in the small cell (72 atoms): 131 s on 16 vCPUs (AMD EPYC).", "RPBE relaxation and displacements, in VASP, in the small cell (72 atoms): 135 s on 16 vCPUs (AMD EPYC).", "r²SCAN relaxation and displacements, in VASP, in the small cell, with harder PAW files at 950 eV (72 atoms): 1,313 s on 16 vCPUs (AMD EPYC).", "r²SCAN single point at another spin, in VASP, in the small cell (72 atoms): 125 s on 16 vCPUs (AMD EPYC)."]}